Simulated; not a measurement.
{"material": "Pm-3m NdHg(111) on P-3m1 ZrS₂(0001)", "family": "metals on semiconductors and insulators", "design": {"substrate": "ZrS2", "film": "NdHg", "fit": 1}, "method": "One abrupt interface between two stoichiometric slabs in vacuum, at 0 K, with the film strained to the substrate. Indices are on the axes of each space group's standard setting. Each crystal was relaxed beforehand in r²SCAN+rVV10 in VASP. The learned potential PET-MAD ranked its faces and endings, and with D3 chose the arrangement, and but for magnetic metals and some other magnets set the film's thinning and inner displacements and each slab's far face, which DFT holds as they are. r²SCAN+rVV10 in our DFT code (PAW, 480 eV, dipole correction) relaxed up to 6 Å on each side of the interface, and the same atoms of each slab alone, for up to three pairs of endings. The values are those of the pair with the highest work of separation less the cost of its two cuts, which is the potential's less what the bare slabs gain in DFT. Band edges are those of the unstrained bulk crystals in HSE06, plus any spin–orbit shift from r²SCAN in VASP, lined up by the atoms' potentials in each slab's middle, and followed to the interface along any field there.", "check_against_measurements": {"summary": "The barriers were compared with published measurements on 249 pairs, whatever face was measured and with a pair's two barriers related by its measured gap, and were 0.45 eV off for electrons and 0.53 for holes (root mean square), with the largest misses on wide gaps. Their differences between two substrates under one metal beat predicting none, though for electrons only narrowly without the gaps of over 5 eV, but those between two metals on one substrate didn't: they were 0.44 eV off against 0.38, though 70% of those measured at 0.2 eV or more had the right sign. The works were compared with those of 62 pairs, mostly from liquid drops on ceramics or glass and then raised by 28% (the median by which the solid metals' calculated surface energies exceed their liquids' measured surface tensions), and were 0.76 J/m² too high on average, most of all on nitrides, SiC and diamond, and their differences were worse than predicting none (1.04 against 0.54 J/m²). The dipole is unchecked. Where two metals' barriers were calculated to differ by 0.65 eV or more, the measured difference was typically a third of that, so a ranking of metals is the calculation's, and may not hold in real contacts. The 25 electron barriers that were calculated at 0.6 eV or less, with 1.5 eV or more for holes, were 0.5 eV too low on average. About a fifth of the library was added after this comparison: most of its magnets, ordered alloys and semimetals, every crystal of over 24 atoms, and those with Pr, Nd or a noble gas. Eleven electron barriers with those metals, seven of them Cr's, were then 0.77 eV off, or 0.43 without Cr on BN, which was 2.2 eV too low. Three more were stopped unfinished.", "properties": {"electron barrier": {"bar": "missed, with an error in a change of substrate of 0.63 eV, against a bar of 0.40 and 1.31 for predicting no change", "least_change_taken_as_resolved": "0.65 eV"}, "hole barrier": {"bar": "missed, with an error in a change of substrate of 0.80 eV, against a bar of 0.40 and 1.71 for predicting no change", "least_change_taken_as_resolved": "0.8 eV"}}, "failed": {"a barrier's change between two metals on one substrate": "an error of 0.44 eV, against a bar of 0.40 and 0.38 for predicting no change", "work of separation": "an error in a change of 1.04 J/m², against a bar of 0.45 and 0.54 for predicting no change"}}, "known_limit": "Against measurements of liquid metals on crystals with a gap, this method's works of separation did worse than predicting no change. They are those of ideal, clean faces, and can be many times the measured ones, above all on diamond, SiC and nitrides.", "warnings": ["The 4f electrons of Nd are held in the core, as for a trivalent atom, by pslibrary's PAW files with an added f projector that was set by agreement with VASP.", "Nothing tests how far the two crystals would react in time, or whether this interface could be grown. Other faces, endings or oxygen contents can give very different values."], "caution": "Some of these results are doubtful; see the notes after them.", "substrate": {"formula": "ZrS2", "space_group": "P-3m1", "lattice_lengths_A": [3.678, 3.678, 5.856], "face": "(0001)", "cells_in_the_ending": 1, "outer_planes_before_relaxing": "S, Zr at 1.4 Å, S at 2.9 Å", "on_the_relaxed_bare_face": "each element's outermost atom lies at a depth of 0.0 Å for S and 1.4 Å for Zr", "hse06_gap_eV": 1.67, "r2scan_rvv10_gap_without_spin_orbit_coupling_eV": 1.17, "spin_orbit_coupling_included": true, "bare_ionisation_energy_eV": 6.84, "bare_electron_affinity_eV": 5.17}, "film": {"formula": "NdHg", "space_group": "Pm-3m", "lattice_lengths_A": [3.8, 3.8, 3.8], "face": "(111)", "cells_in_the_ending": 1, "outer_planes_before_relaxing": "Nd, Hg at 1.1 Å, Nd at 2.2 Å", "on_the_relaxed_bare_face": "each element's outermost atom lies at a depth of 0.0 Å for Nd and 0.7 Å for Hg", "note": "The lattice lengths are the unstrained crystal's, and the bare levels the strained film's.", "bare_work_function_eV": 2.7}, "fit": "4 cells of NdHg(111) on 9 of ZrS₂(0001), with [01-1] along [11-20], in 105.4 Å² and 156 atoms; the film is strained by +2.7% and +2.7% in the plane and −1.9% along its normal", "values": {"electron_barrier_eV": 0.29, "hole_barrier_eV": 1.38, "work_of_separation_J_per_m2": 1.75, "shortest_distance_across_A": 2.71, "interface_dipole_eV": -2.77}, "standard_errors": {}, "definitions": {"electron_barrier_eV": "The substrate's conduction edge less the Fermi level.", "hole_barrier_eV": "The Fermi level less the substrate's valence edge.", "work_of_separation_J_per_m2": "The energy to part the interface into two relaxed slabs, with the film still strained.", "shortest_distance_across_A": "The shortest distance between an atom of the substrate and one of the film.", "interface_dipole_eV": "How far joining raises the film's levels against the substrate's, from where a common vacuum level puts them."}, "search": ["the learned potential PET-MAD, with D3's dispersion, relaxed 32 placings of 2 pairs of endings, and has a work of separation of 1.80 J/m² for this one", "ZrS₂ ends, before relaxing and in one cell of its face, in S, Zr at 1.4 Å, S at 2.9 Å", "NdHg ends, before relaxing and in one cell of its face, in Nd, Hg at 1.1 Å, Nd at 2.2 Å", "the potential has no spin, and was given La in place of Nd"], "other_endings": ["in the same DFT with NdHg ending in Hg, Nd at 1.1 Å, Hg at 2.2 Å, which ranks 0.59 J/m² behind: electron barrier 0.23 eV, hole barrier 1.44 eV, dipole −1.83 eV and work of separation 1.18 J/m², with a bare work function of 3.58 eV for NdHg and Hg–S nearest across (its joined cell's furthest atom, of Nd, moved 1.29 Å; less sure, for charge in r²SCAN's own bands and a rearranged joined cell)"], "bonding": "shortest distance across 2.71 Å (Nd–S, the film's atom first); contacts within 1.17 times their covalent radii and 0.7 Å of both atoms' shortest: Nd–S 14.2 per nm² at 2.71–3.00 Å, Nd–Zr 0.9 per nm² at 3.53 Å", "structure": {"cell_A": [[11.034, 0.0, 0.0], [-5.517, 9.555, 0.0], [0.0, 0.0, 48.0]], "symbols": "S Zr S S Zr S S Zr S S Zr S S Zr S S Zr S S Zr S S Zr S S Zr S S Zr S S Zr S S Zr S S Zr S S Zr S S Zr S S Zr S S Zr S S Zr S S Zr S S Zr S S Zr S S Zr S S Zr S S Zr S S Zr S S Zr S S Zr S S Zr S S Zr S S Zr S S Zr S S Zr S S Zr S S Zr S S Zr S S Zr S Hg Nd Hg Nd Hg Nd Hg Nd Hg Nd Hg Nd Hg Nd Hg Nd Hg Nd Hg Nd Hg Nd Hg Nd Hg Nd Hg Nd Hg Nd Hg Nd Hg Nd Hg Nd Hg Nd Hg Nd Hg Nd Hg Nd Hg Nd Hg Nd", "substrate_atoms": 108, "positions_from_the_learned_potential_A": [[1.84, 1.05, 6.77], [5.51, 9.54, 8.2], [-0.0, 2.12, 9.64], [1.84, 1.06, 12.56], [0.0, 0.0, 14.0], [0.0, 2.12, 15.44], [1.84, 1.06, 18.42], [0.0, 0.0, 19.86], [0.0, 2.12, 21.3], [1.78, 1.1, 24.16], [-0.0, 0.05, 25.65], [0.1, 2.06, 27.31], [-0.0, 4.24, 6.77], [9.19, 3.17, 8.2], [-1.84, 5.3, 9.64], [0.0, 4.25, 12.56], [-1.84, 3.19, 14.0], [-1.84, 5.31, 15.44], [0.0, 4.25, 18.42], [-1.84, 3.19, 19.86], [-1.84, 5.31, 21.3], [-0.05, 4.22, 24.29], [-1.84, 3.18, 25.84], [-1.84, 5.42, 27.32], [-1.84, 7.42, 6.77], [7.35, 6.36, 8.2], [-3.68, 8.49, 9.64], [-1.84, 7.43, 12.56], [7.36, 6.37, 14.0], [-3.68, 8.49, 15.44], [-1.84, 7.43, 18.42], [7.36, 6.37, 19.86], [-3.68, 8.49, 21.3], [-1.84, 7.36, 24.16], [-3.63, 6.35, 25.65], [-3.61, 8.53, 27.09], [5.52, 1.05, 6.77], [-1.84, 9.54, 8.2], [3.68, 2.12, 9.64], [5.52, 1.06, 12.56], [3.68, 0.0, 14.0], [3.68, 2.12, 15.44], [5.52, 1.06, 18.42], [3.68, 0.0, 19.86], [3.68, 2.12, 21.3], [5.58, 1.1, 24.16], [3.67, 0.0, 25.4], [3.68, 2.05, 27.09], [3.68, 4.24, 6.77], [1.84, 3.17, 8.2], [1.84, 5.3, 9.64], [3.68, 4.25, 12.56], [1.84, 3.19, 14.0], [1.84, 5.31, 15.44], [3.68, 4.25, 18.42], [1.84, 3.19, 19.86], [1.84, 5.31, 21.3], [3.67, 4.16, 24.19], [1.79, 3.16, 25.65], [1.99, 5.4, 27.13], [1.84, 7.42, 6.77], [-0.0, 6.36, 8.2], [-0.0, 8.49, 9.64], [1.84, 7.43, 12.56], [0.0, 6.37, 14.0], [0.0, 8.49, 15.44], [1.84, 7.43, 18.42], [0.0, 6.37, 19.86], [0.0, 8.49, 21.3], [1.76, 7.48, 24.19], [-0.05, 6.35, 25.65], [-0.07, 8.54, 27.09], [9.19, 1.05, 6.77], [1.84, 9.54, 8.2], [7.36, 2.12, 9.64], [9.19, 1.06, 12.56], [7.36, 0.0, 14.0], [7.36, 2.12, 15.44], [9.19, 1.06, 18.42], [7.36, 0.0, 19.86], [7.36, 2.12, 21.3], [9.19, 1.12, 24.29], [7.35, 0.05, 25.65], [7.26, 2.07, 27.31], [7.35, 4.24, 6.77], [5.51, 3.17, 8.2], [5.52, 5.3, 9.64], [7.36, 4.25, 12.56], [5.52, 3.19, 14.0], [5.52, 5.31, 15.44], [7.36, 4.25, 18.42], [5.52, 3.19, 19.86], [5.52, 5.31, 21.3], [7.41, 4.22, 24.29], [5.56, 3.16, 25.65], [5.36, 5.4, 27.13], [5.52, 7.42, 6.77], [3.67, 6.36, 8.2], [3.68, 8.49, 9.64], [5.52, 7.43, 12.56], [3.68, 6.37, 14.0], [3.68, 8.49, 15.44], [5.52, 7.43, 18.42], [3.68, 6.37, 19.86], [3.68, 8.49, 21.3], [5.59, 7.47, 24.19], [3.67, 6.37, 25.41], [3.68, 8.32, 27.12], [-1.83, 6.34, 41.23], [9.2, 3.15, 40.35], [6.44, 4.75, 39.33], [-1.84, 6.34, 38.08], [9.19, 3.16, 37.07], [6.44, 4.76, 35.87], [-1.84, 6.35, 34.8], [9.19, 3.15, 33.92], [6.31, 4.82, 32.16], [-1.85, 6.47, 31.65], [9.18, 3.18, 30.92], [7.1, 4.39, 28.97], [6.44, 1.56, 41.23], [0.93, 7.93, 40.35], [-1.84, 9.53, 39.33], [6.44, 1.56, 38.08], [0.92, 7.94, 37.07], [-1.84, 9.53, 35.87], [6.44, 1.57, 34.8], [1.12, 7.83, 33.59], [-1.85, 9.54, 32.57], [6.32, 1.51, 31.65], [0.91, 7.94, 30.38], [3.66, 0.0, 29.09], [3.68, 6.34, 41.23], [3.68, 3.15, 40.35], [0.92, 4.75, 39.33], [3.68, 6.34, 38.08], [3.68, 3.16, 37.07], [0.92, 4.76, 35.87], [3.68, 6.35, 34.8], [3.67, 3.4, 33.58], [1.03, 4.84, 32.16], [3.67, 6.37, 29.43], [3.67, 3.19, 30.38], [0.25, 4.39, 28.97], [0.93, 1.56, 41.23], [6.44, 7.93, 40.35], [3.68, 9.53, 39.33], [0.92, 1.56, 38.08], [6.43, 7.94, 37.07], [3.68, 9.53, 35.87], [0.92, 1.57, 34.8], [6.23, 7.82, 33.58], [3.67, 9.4, 32.16], [1.01, 1.53, 31.65], [6.42, 7.96, 30.38], [9.19, 0.77, 28.97]], "relaxed_positions_A": [[1.84, 1.05, 6.77], [5.51, 9.54, 8.2], [-0.0, 2.12, 9.64], [1.84, 1.06, 12.56], [0.0, 0.0, 14.0], [0.0, 2.12, 15.44], [1.84, 1.06, 18.42], [0.0, 0.0, 19.86], [0.0, 2.12, 21.3], [1.83, 1.07, 24.22], [0.01, 0.08, 25.72], [0.1, 2.06, 27.38], [-0.0, 4.24, 6.77], [9.19, 3.17, 8.2], [-1.84, 5.3, 9.64], [0.0, 4.25, 12.56], [-1.84, 3.19, 14.0], [-1.84, 5.31, 15.44], [0.0, 4.25, 18.42], [-1.84, 3.19, 19.86], [-1.84, 5.31, 21.3], [-0.06, 4.22, 24.37], [-1.85, 3.19, 25.96], [-1.84, 5.43, 27.41], [-1.84, 7.42, 6.77], [7.35, 6.36, 8.2], [-3.68, 8.49, 9.64], [-1.84, 7.43, 12.56], [7.36, 6.37, 14.0], [-3.68, 8.49, 15.44], [-1.84, 7.43, 18.42], [7.36, 6.37, 19.86], [-3.68, 8.49, 21.3], [-1.84, 7.41, 24.23], [-3.6, 6.33, 25.72], [-3.66, 8.51, 27.19], [5.52, 1.05, 6.77], [-1.84, 9.54, 8.2], [3.68, 2.12, 9.64], [5.52, 1.06, 12.56], [3.68, 0.0, 14.0], [3.68, 2.12, 15.44], [5.52, 1.06, 18.42], [3.68, 0.0, 19.86], [3.68, 2.12, 21.3], [5.53, 1.07, 24.22], [3.68, -0.0, 25.6], [3.67, 2.1, 27.2], [3.68, 4.24, 6.77], [1.84, 3.17, 8.2], [1.84, 5.3, 9.64], [3.68, 4.25, 12.56], [1.84, 3.19, 14.0], [1.84, 5.31, 15.44], [3.68, 4.25, 18.42], [1.84, 3.19, 19.86], [1.84, 5.31, 21.3], [3.68, 4.14, 24.25], [1.77, 3.14, 25.72], [1.99, 5.39, 27.15], [1.84, 7.42, 6.77], [-0.0, 6.36, 8.2], [-0.0, 8.49, 9.64], [1.84, 7.43, 12.56], [0.0, 6.37, 14.0], [0.0, 8.49, 15.44], [1.84, 7.43, 18.42], [0.0, 6.37, 19.86], [0.0, 8.49, 21.3], [1.74, 7.48, 24.26], [-0.08, 6.33, 25.73], [-0.02, 8.51, 27.21], [9.19, 1.05, 6.77], [1.84, 9.54, 8.2], [7.36, 2.12, 9.64], [9.19, 1.06, 12.56], [7.36, 0.0, 14.0], [7.36, 2.12, 15.44], [9.19, 1.06, 18.42], [7.36, 0.0, 19.86], [7.36, 2.12, 21.3], [9.19, 1.12, 24.36], [7.34, 0.09, 25.73], [7.24, 2.06, 27.4], [7.35, 4.24, 6.77], [5.51, 3.17, 8.2], [5.52, 5.3, 9.64], [7.36, 4.25, 12.56], [5.52, 3.19, 14.0], [5.52, 5.31, 15.44], [7.36, 4.25, 18.42], [5.52, 3.19, 19.86], [5.52, 5.31, 21.3], [7.4, 4.22, 24.36], [5.59, 3.14, 25.72], [5.37, 5.39, 27.16], [5.52, 7.42, 6.77], [3.67, 6.36, 8.2], [3.68, 8.49, 9.64], [5.52, 7.43, 12.56], [3.68, 6.37, 14.0], [3.68, 8.49, 15.44], [5.52, 7.43, 18.42], [3.68, 6.37, 19.86], [3.68, 8.49, 21.3], [5.61, 7.48, 24.25], [3.68, 6.37, 25.39], [3.68, 8.32, 27.15], [-1.84, 6.34, 40.92], [9.2, 3.16, 40.04], [6.44, 4.75, 39.02], [-1.84, 6.35, 37.77], [9.19, 3.17, 36.76], [6.44, 4.76, 35.56], [-1.84, 6.35, 34.49], [9.18, 3.17, 33.71], [6.52, 4.72, 32.27], [-1.84, 6.51, 31.45], [9.2, 3.18, 30.82], [7.1, 4.39, 28.98], [6.44, 1.57, 40.92], [0.92, 7.93, 40.04], [-1.84, 9.53, 39.02], [6.43, 1.57, 37.77], [0.92, 7.94, 36.76], [-1.84, 9.54, 35.56], [6.44, 1.58, 34.49], [1.12, 7.83, 33.32], [-1.87, 9.57, 32.47], [6.32, 1.51, 31.45], [0.9, 7.96, 30.23], [3.66, 0.0, 29.13], [3.68, 6.34, 40.92], [3.68, 3.16, 40.04], [0.92, 4.75, 39.02], [3.68, 6.35, 37.77], [3.67, 3.17, 36.76], [0.92, 4.76, 35.56], [3.68, 6.35, 34.49], [3.67, 3.43, 33.31], [0.84, 4.75, 32.26], [3.67, 6.37, 29.42], [3.66, 3.17, 30.23], [0.25, 4.37, 28.97], [0.92, 1.57, 40.92], [6.44, 7.93, 40.04], [3.68, 9.53, 39.02], [0.92, 1.57, 37.77], [6.43, 7.94, 36.76], [3.68, 9.54, 35.56], [0.92, 1.58, 34.49], [6.22, 7.82, 33.32], [3.65, 9.59, 32.23], [1.02, 1.52, 31.47], [6.44, 7.97, 30.23], [9.2, 0.78, 28.97]], "largest_force_eV_per_A": 0.042}, "notes_on_the_results": {"warnings": ["The joined cell has rearranged, moving an atom of Nd in NdHg by 1.8 Å, and another search could end elsewhere.", "The crystals have begun to react or mix, and the values include that. These atoms have lost at least half of their shortest bonds to their own crystal, and are bonded to the other: 1 Nd of NdHg (from Hg to S)."]}, "run_times": ["structure search with the learned potential PET-MAD and D3 (156 atoms): 183 s on 16 vCPUs (AMD EPYC).", "r²SCAN+rVV10 potentials and edges of a bulk crystal in our DFT code (3 atoms): 11 s on 16 vCPUs (Intel Xeon).", "HSE06 band edges of a bulk crystal in our DFT code (3 atoms): 8 s on 16 vCPUs (AMD EPYC).", "r²SCAN+rVV10 relaxation of a slab in our DFT code, 5 runs (48 to 156 atoms): 74 to 539 s each on 16 vCPUs (AMD EPYC, Intel Xeon).", "r²SCAN+rVV10 single point of a slab in our DFT code, 2 runs (156 atoms): 498 to 554 s each on 60 vCPUs (Intel Xeon).", "r²SCAN+rVV10 single point of a slab in our DFT code, 3 runs (48 to 108 atoms): 52 to 104 s each on 16 vCPUs (AMD EPYC, Intel Xeon)."]}